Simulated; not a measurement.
{"series": "Adsorption of light diatomic gases on hydroxylated bixbyite Y₂O₃(111), with 3.1 bridging OH per nm²", "what_changes": "the molecule", "about": "These values are gathered from the members' own records, and the series may have further members that aren't given here. A pair of members is compared in the methods that have both. The methods disagree on it if two put it in opposite orders, each by more than any stated margin, and it's otherwise too close to tell if one is within that margin. Signs are counted likewise. A percentage is null where the mean size is within the margin. Agreement between methods doesn't show that they're right.", "quantities": [{"quantity": "adsorption energy, in eV", "methods_and_checks": ["Plane-wave PAW DFT, with one adsorbate in a periodic slab's cell. A learned potential proposed the poses, r²SCAN+rVV10 relaxed the best, and the other functionals took its lowest structure, which they relaxed again on metals and left as it was elsewhere, so another form may be lower in them. Each value is for the lowest structure found in which the adsorbate stays whole, counted from the clean slab and the free adsorbate, and is negative for binding. A member that reacted in every start, or in effect in its lowest structure, is missing. Reactions weren't searched for and no barrier was calculated, so a member with no remark on a lower product may be only metastable too. Members can also differ in their cell, as each one's coverage shows, and unlike surfaces in their slab's thickness and in how fully they're ended."], "members": [{"member": "H2", "note": "0.5 per nm²; H partly bonded to the surface's Y at 2.66 Å; its class is unchecked against measurements", "r²SCAN+rVV10": -0.14, "rev-vdW-DF2": -0.1, "RPBE-D3": -0.12, "HSE06-D3": -0.15, "ωB97M-V": -0.14}, {"member": "N2", "note": "0.5 per nm²; N bonded to the surface's Y at 2.76 Å; its class is unchecked against measurements", "r²SCAN+rVV10": -0.27, "rev-vdW-DF2": -0.22, "RPBE-D3": -0.19, "HSE06-D3": -0.27, "ωB97M-V": -0.25}, {"member": "CO", "note": "0.5 per nm²; C bonded to the surface's Y at 2.71 Å; its class is unchecked against measurements", "r²SCAN+rVV10": -0.43, "rev-vdW-DF2": -0.37, "RPBE-D3": -0.3, "HSE06-D3": -0.39, "ωB97M-V": -0.32}, {"member": "NO", "note": "0.5 per nm²; O bonded to the surface's Y at 2.39 Å; its class is unchecked against measurements", "r²SCAN+rVV10": -0.63, "rev-vdW-DF2": -0.52, "RPBE-D3": -0.17, "HSE06-D3": -0.47, "ωB97M-V": -0.3}, {"member": "O2", "note": "0.5 per nm²; O bonded to the surface's Y at 2.83 Å; its class is unchecked against measurements; its own record has a doubt", "r²SCAN+rVV10": -0.28, "rev-vdW-DF2": -0.26, "RPBE-D3": -0.14, "HSE06-D3": -0.12}], "agreement": {"margin": 0.05, "all methods": {"on_each_member's_sign": {"agree": 5, "disagree": 0}, "on_each_pair's_order": {"agree": 4, "disagree": 1, "too_close_to_tell": 5}}, "rev-vdW-DF2 against r²SCAN+rVV10": {"on_each_member's_sign": {"agree": 5, "disagree": 0}, "on_each_pair's_order": {"agree": 9, "disagree": 0, "too_close_to_tell": 1}, "mean_difference": 0.056, "mean_absolute_difference_as_percent_of_the_mean_size": 16.0, "mean_absolute_difference_in_changes_between_members_as_percent_of_their_mean_size": 17.5}, "RPBE-D3 against r²SCAN+rVV10": {"on_each_member's_sign": {"agree": 5, "disagree": 0}, "on_each_pair's_order": {"agree": 4, "disagree": 1, "too_close_to_tell": 5}, "mean_difference": 0.166, "mean_absolute_difference_as_percent_of_the_mean_size": 47.4, "mean_absolute_difference_in_changes_between_members_as_percent_of_their_mean_size": 82.5}, "HSE06-D3 against r²SCAN+rVV10": {"on_each_member's_sign": {"agree": 5, "disagree": 0}, "on_each_pair's_order": {"agree": 8, "disagree": 0, "too_close_to_tell": 2}, "mean_difference": 0.07, "mean_absolute_difference_as_percent_of_the_mean_size": 21.1, "mean_absolute_difference_in_changes_between_members_as_percent_of_their_mean_size": 43.9}, "ωB97M-V against r²SCAN+rVV10": {"on_each_member's_sign": {"agree": 4, "disagree": 0}, "on_each_pair's_order": {"agree": 4, "disagree": 0, "too_close_to_tell": 2}, "mean_difference": 0.115, "mean_absolute_difference_as_percent_of_the_mean_size": 31.3, "mean_absolute_difference_in_changes_between_members_as_percent_of_their_mean_size": 66.3}}}]}